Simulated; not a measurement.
{"material": "I4/mcm Zr₂Ni(110) on P2₁2₁2₁ GeF₂(101)", "family": "metals on semiconductors and insulators", "design": {"substrate": "GeF2", "film": "Zr2Ni", "fit": 1}, "method": "One abrupt interface between two stoichiometric slabs in vacuum, at 0 K, with the film strained to the substrate. Indices are on the axes of each space group's standard setting. Each crystal was relaxed beforehand in r²SCAN+rVV10 in VASP. The learned potential PET-MAD ranked its faces and endings, and with D3 chose the arrangement, and but for magnetic metals and some other magnets set the film's thinning and inner displacements and each slab's far face, which DFT holds as they are. r²SCAN+rVV10 in our DFT code (PAW, 480 eV, dipole correction) relaxed up to 6 Å on each side of the interface, and the same atoms of each slab alone, for up to three pairs of endings. The values are those of the pair with the highest work of separation less the cost of its two cuts, which is the potential's less what the bare slabs gain in DFT. Band edges are those of the unstrained bulk crystals in HSE06, plus any spin–orbit shift from r²SCAN in VASP, lined up by the atoms' potentials in each slab's middle, and followed to the interface along any field there.", "check_against_measurements": {"summary": "The barriers were compared with published measurements on 249 pairs, whatever face was measured and with a pair's two barriers related by its measured gap, and were 0.45 eV off for electrons and 0.53 for holes (root mean square), with the largest misses on wide gaps. Their differences between two substrates under one metal beat predicting none, though for electrons only narrowly without the gaps of over 5 eV, but those between two metals on one substrate didn't: they were 0.44 eV off against 0.38, though 70% of those measured at 0.2 eV or more had the right sign. The works were compared with those of 62 pairs, mostly from liquid drops on ceramics or glass and then raised by 28% (the median by which the solid metals' calculated surface energies exceed their liquids' measured surface tensions), and were 0.76 J/m² too high on average, most of all on nitrides, SiC and diamond, and their differences were worse than predicting none (1.04 against 0.54 J/m²). The dipole is unchecked. Where two metals' barriers were calculated to differ by 0.65 eV or more, the measured difference was typically a third of that, so a ranking of metals is the calculation's, and may not hold in real contacts. The 25 electron barriers that were calculated at 0.6 eV or less, with 1.5 eV or more for holes, were 0.5 eV too low on average. About a fifth of the library was added after this comparison: most of its magnets, ordered alloys and semimetals, every crystal of over 24 atoms, and those with Pr, Nd or a noble gas. Eleven electron barriers with those metals, seven of them Cr's, were then 0.77 eV off, or 0.43 without Cr on BN, which was 2.2 eV too low. Three more were stopped unfinished.", "properties": {"electron barrier": {"bar": "missed, with an error in a change of substrate of 0.63 eV, against a bar of 0.40 and 1.31 for predicting no change", "least_change_taken_as_resolved": "0.65 eV"}, "hole barrier": {"bar": "missed, with an error in a change of substrate of 0.80 eV, against a bar of 0.40 and 1.71 for predicting no change", "least_change_taken_as_resolved": "0.8 eV"}}, "failed": {"a barrier's change between two metals on one substrate": "an error of 0.44 eV, against a bar of 0.40 and 0.38 for predicting no change", "work of separation": "an error in a change of 1.04 J/m², against a bar of 0.45 and 0.54 for predicting no change"}}, "known_limit": "Against measurements of liquid metals on crystals with a gap, this method's works of separation did worse than predicting no change. They are those of ideal, clean faces, and can be many times the measured ones, above all on diamond, SiC and nitrides.", "warnings": ["Nothing tests how far the two crystals would react in time, or whether this interface could be grown. Other faces, endings or oxygen contents can give very different values."], "caution": "Some of these results are doubtful; see the notes after them.", "substrate": {"formula": "GeF2", "space_group": "P2_12_12_1", "lattice_lengths_A": [4.41, 5.09, 7.952], "face": "(101)", "cells_in_the_ending": 1, "outer_planes_before_relaxing": "GeF, F at 0.5 Å, GeF at 1.0 Å, F₂ at 1.5 Å", "on_the_relaxed_bare_face": "each element's outermost atom lies at a depth of 0.0 Å for Ge and 0.3 Å for F", "hse06_gap_eV": 5.14, "r2scan_rvv10_gap_without_spin_orbit_coupling_eV": 4.42, "spin_orbit_coupling_included": true, "bare_ionisation_energy_eV": 7.22, "bare_electron_affinity_eV": 2.08}, "film": {"formula": "Zr2Ni", "space_group": "I4/mcm", "lattice_lengths_A": [6.451, 6.451, 5.235], "face": "(110)", "cells_in_the_ending": 1, "outer_planes_before_relaxing": "Zr₂, Zr at 1.5 Å, Ni₂ at 2.3 Å", "on_the_relaxed_bare_face": "each element's outermost atom lies at a depth of 0.0 Å for Zr and 2.2 Å for Ni", "note": "The lattice lengths are the unstrained crystal's, and the bare levels the strained film's.", "bare_work_function_eV": 3.45}, "fit": "2 cells of Zr₂Ni(110) on 1 of GeF₂(101), with [001] along [010], in 46.3 Å² and 96 atoms; the film is strained by −0.3% and −2.8% in the plane and +1.7% along its normal", "values": {"electron_barrier_eV": 2.25, "hole_barrier_eV": 2.89, "work_of_separation_J_per_m2": 3.53, "shortest_distance_across_A": 2.12, "interface_dipole_eV": -0.88}, "standard_errors": {}, "definitions": {"electron_barrier_eV": "The substrate's conduction edge less the Fermi level.", "hole_barrier_eV": "The Fermi level less the substrate's valence edge.", "work_of_separation_J_per_m2": "The energy to part the interface into two relaxed slabs, with the film still strained.", "shortest_distance_across_A": "The shortest distance between an atom of the substrate and one of the film.", "interface_dipole_eV": "How far joining raises the film's levels against the substrate's, from where a common vacuum level puts them."}, "search": ["the learned potential PET-MAD, with D3's dispersion, relaxed 32 placings of 2 pairs of endings, and has a work of separation of 3.42 J/m² for this one", "GeF₂ ends, before relaxing and in one cell of its face, in GeF, F at 0.5 Å, GeF at 1.0 Å, F₂ at 1.5 Å", "Zr₂Ni ends, before relaxing and in one cell of its face, in Zr₂, Zr at 1.5 Å, Ni₂ at 2.3 Å"], "other_endings": ["in the same DFT with Zr₂Ni ending in Zr, Ni₂ at 0.8 Å, Zr at 1.6 Å, which ranks 1.32 J/m² behind: electron barrier 2.45 eV, hole barrier 2.69 eV, dipole −0.90 eV and work of separation 2.20 J/m², with a bare work function of 3.63 eV for Zr₂Ni and Zr–F nearest across (its joined cell's furthest atom, of Ge, moved 1.68 Å; less sure, for a rearranged joined cell and the start of a reaction or of mixing)"], "bonding": "shortest distance across 2.12 Å (Zr–F, the film's atom first); contacts within 1.17 times their covalent radii and 0.7 Å of both atoms' shortest: Zr–F 25.9 per nm² at 2.12–2.31 Å, Zr–Ge 6.5 per nm² at 2.63–2.87 Å", "structure": {"cell_A": [[5.09, 0.0, 0.0], [0.0, 9.093, 0.0], [0.0, 0.0, 46.08]], "symbols": "Ge F F Ge F F F F Ge F F Ge Ge F F Ge F F F F Ge F F Ge Ge F F Ge F F F F Ge F F Ge Ge F F Ge F F F F Ge F F Ge Ge F F Ge F F F F Ge F F Ge Zr Ni Ni Zr Zr Zr Zr Ni Ni Zr Zr Zr Zr Ni Ni Zr Zr Zr Zr Ni Ni Zr Zr Zr Zr Ni Ni Zr Zr Zr Zr Ni Ni Zr Zr Zr", "substrate_atoms": 60, "positions_from_the_learned_potential_A": [[0.01, 3.52, 6.93], [4.62, 0.71, 7.19], [0.48, 5.23, 7.34], [2.62, 6.54, 7.81], [1.38, 7.96, 7.84], [1.41, 2.87, 8.03], [3.95, 3.51, 8.53], [3.94, 7.74, 8.74], [0.08, 0.15, 8.78], [2.95, 1.25, 9.49], [2.13, 6.02, 9.49], [2.57, 2.97, 9.81], [0.0, 5.76, 10.92], [4.62, 2.81, 11.16], [0.43, 7.47, 11.4], [2.53, 8.63, 11.88], [1.37, 1.02, 11.96], [1.2, 5.09, 12.24], [3.74, 5.88, 12.51], [3.9, 0.85, 12.78], [5.05, 2.35, 12.88], [3.02, 3.44, 13.31], [2.07, 8.16, 13.62], [2.58, 5.17, 13.84], [0.04, 7.94, 14.77], [4.62, 4.95, 14.99], [0.47, 0.58, 15.3], [2.51, 1.67, 15.73], [1.35, 3.17, 15.83], [1.2, 7.23, 16.09], [3.74, 8.02, 16.37], [3.9, 2.99, 16.64], [5.05, 4.49, 16.74], [3.02, 5.58, 17.16], [2.07, 1.2, 17.48], [2.58, 7.3, 17.7], [0.04, 0.99, 18.62], [4.62, 7.09, 18.85], [0.47, 2.71, 19.16], [2.51, 3.8, 19.58], [1.35, 5.31, 19.68], [1.2, 0.28, 19.95], [3.76, 1.23, 20.4], [3.91, 5.09, 20.37], [0.03, 6.56, 20.56], [3.08, 7.99, 21.4], [1.93, 3.33, 21.39], [2.53, 0.69, 21.7], [0.52, 3.85, 22.88], [4.15, 0.56, 23.18], [2.16, 5.74, 22.38], [3.03, 6.99, 23.34], [1.52, 7.94, 23.53], [1.93, 3.96, 24.19], [5.01, 4.99, 25.21], [0.01, 7.26, 26.11], [0.39, 1.58, 24.15], [2.27, 8.49, 26.04], [2.32, 6.0, 25.91], [3.91, 2.44, 25.88], [1.47, 2.65, 39.15], [0.19, 0.38, 38.48], [2.74, 0.38, 38.48], [4.01, 2.65, 37.6], [1.47, 1.16, 36.19], [1.47, 4.13, 36.19], [4.01, 2.65, 34.65], [2.74, 0.37, 33.83], [0.2, 0.37, 33.83], [1.47, 2.64, 33.01], [4.01, 1.16, 31.51], [4.01, 4.15, 31.48], [1.44, 2.65, 30.01], [0.23, 0.34, 29.19], [2.69, 0.32, 29.19], [3.96, 2.65, 28.51], [1.34, 1.2, 26.84], [1.5, 4.0, 26.35], [4.01, 7.2, 39.15], [2.74, 4.92, 38.48], [0.19, 4.92, 38.48], [1.47, 7.19, 37.6], [4.01, 5.71, 36.19], [4.01, 8.67, 36.19], [1.47, 7.19, 34.65], [0.2, 4.92, 33.83], [2.74, 4.92, 33.83], [4.02, 7.19, 33.01], [1.48, 5.7, 31.5], [1.47, 8.66, 31.51], [4.03, 7.14, 29.91], [2.68, 4.93, 29.09], [0.27, 4.92, 29.09], [1.56, 7.16, 27.85], [4.09, 5.53, 27.04], [4.06, 8.79, 27.13]], "relaxed_positions_A": [[0.01, 3.52, 6.93], [4.62, 0.71, 7.19], [0.48, 5.23, 7.34], [2.62, 6.54, 7.81], [1.38, 7.96, 7.84], [1.41, 2.87, 8.03], [3.95, 3.51, 8.53], [3.94, 7.74, 8.74], [0.08, 0.15, 8.78], [2.95, 1.25, 9.49], [2.13, 6.02, 9.49], [2.57, 2.97, 9.81], [0.0, 5.76, 10.92], [4.62, 2.81, 11.16], [0.43, 7.47, 11.4], [2.53, 8.63, 11.88], [1.37, 1.02, 11.96], [1.2, 5.09, 12.24], [3.74, 5.88, 12.51], [3.9, 0.85, 12.78], [5.05, 2.35, 12.88], [3.02, 3.44, 13.31], [2.07, 8.16, 13.62], [2.58, 5.17, 13.84], [0.04, 7.94, 14.77], [4.62, 4.95, 14.99], [0.47, 0.58, 15.3], [2.51, 1.67, 15.73], [1.35, 3.17, 15.83], [1.2, 7.23, 16.09], [3.74, 8.02, 16.37], [3.9, 2.99, 16.64], [5.05, 4.49, 16.74], [3.02, 5.58, 17.16], [2.07, 1.2, 17.48], [2.58, 7.3, 17.7], [0.04, 0.99, 18.62], [4.62, 7.09, 18.85], [0.47, 2.71, 19.16], [2.51, 3.8, 19.58], [1.35, 5.31, 19.68], [1.2, 0.28, 19.95], [3.77, 1.2, 20.36], [3.91, 5.09, 20.37], [0.03, 6.55, 20.56], [3.04, 7.98, 21.35], [2.01, 3.32, 21.35], [2.54, 0.71, 21.7], [0.5, 3.78, 22.91], [4.16, 0.51, 23.09], [2.02, 5.77, 22.26], [2.98, 6.96, 23.22], [1.51, 7.96, 23.47], [1.97, 3.96, 24.12], [5.04, 4.97, 25.12], [-0.03, 7.26, 26.08], [0.33, 1.51, 24.21], [2.26, 8.48, 26.04], [2.29, 6.02, 25.87], [3.9, 2.45, 25.91], [1.48, 2.64, 39.09], [0.21, 0.37, 38.42], [2.75, 0.37, 38.42], [4.03, 2.64, 37.55], [1.48, 1.16, 36.14], [1.48, 4.12, 36.13], [4.03, 2.64, 34.6], [2.76, 0.36, 33.77], [0.21, 0.36, 33.77], [1.49, 2.64, 32.96], [4.03, 1.15, 31.44], [4.04, 4.17, 31.45], [1.46, 2.68, 29.96], [0.26, 0.31, 29.17], [2.7, 0.3, 29.19], [3.98, 2.66, 28.53], [1.36, 1.23, 26.84], [1.52, 4.01, 26.3], [4.03, 7.19, 39.09], [2.75, 4.92, 38.42], [0.21, 4.91, 38.42], [1.48, 7.19, 37.55], [4.03, 5.7, 36.14], [4.03, 8.66, 36.13], [1.48, 7.18, 34.6], [0.21, 4.91, 33.77], [2.76, 4.91, 33.77], [4.03, 7.18, 32.96], [1.49, 5.73, 31.43], [1.48, 8.66, 31.46], [4.03, 7.1, 29.87], [2.7, 4.95, 29.04], [0.3, 4.94, 29.01], [1.58, 7.14, 27.74], [4.11, 5.5, 26.96], [4.08, 8.83, 27.12]], "largest_force_eV_per_A": 0.06}, "notes_on_the_results": {"warnings": ["The joined cell has rearranged, moving an atom of F in GeF₂ by 2.4 Å, and another search could end elsewhere.", "The crystals have begun to react or mix, and the values include that. These atoms have lost at least half of their shortest bonds to their own crystal, and are bonded to the other: 5 F of GeF₂ (from Ge to Zr) and 2 Ge of GeF₂ (from F to Zr)."]}, "run_times": ["structure search with the learned potential PET-MAD and D3 (96 atoms): 217 s on 16 vCPUs (AMD EPYC).", "r²SCAN+rVV10 potentials and edges of a bulk crystal in our DFT code (12 atoms): 6 s on 16 vCPUs (AMD EPYC).", "HSE06 band edges of a bulk crystal in our DFT code (12 atoms): 11 s on 16 vCPUs (AMD EPYC).", "r²SCAN+rVV10 relaxation of a slab in our DFT code, 5 runs (36 to 96 atoms): 42 to 326 s each on 16 vCPUs (AMD EPYC, Intel Xeon).", "r²SCAN+rVV10 single point of a slab in our DFT code, 5 runs (36 to 96 atoms): 41 to 269 s each on 16 vCPUs (Intel Xeon)."]}